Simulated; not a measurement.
{"formula": "Mg3Ta2O8", "space_group": "C2/c", "property": "lattice thermal conductivity", "of": {"temperature_K": 300}, "method": {"name": "the phonons' Boltzmann equation with three-phonon, four-phonon and isotope scattering, and wave-like tunnelling between branches, on forces from r²SCAN", "program": "The DFT code, phono3py 4.13 and FourPhonon 1.3, with our own scripts for the force constants", "known_error": "In our test of r²SCAN near 300 K on 44 crystals that are bonded in three dimensions, it lay typically 13% above single crystals' measured values and 50% above polycrystals', and one in ten was off by a factor of 2."}, "notes": ["The crystal is taken as perfectly ordered, and any mixing of its elements on one kind of site, as in a solid solution, would usually lower the conductivity, and greatly if their masses differ widely.", "The conductivity is a mean over directions, for the perfect lattice as it is at 0 K, whether or not that survives to this temperature.", "The force constants were fitted to the forces in 70 randomly displaced supercells, with Born charges found by perturbation theory with r²SCAN.", "The strongest bonds set the cubic forces' share, which says little of a loosely held atom.", "The carriers' medians are weighted by the heat that each mode carries, and that of the free path needn't be the product of the other two. These medians follow whichever modes still carry the heat, so more scattering can raise them.", "Branches are counted from the lowest at each wavevector.", "The phonons' mesh has 250 wavevectors, and a listed mode's share of the heat is that of all its equivalent wavevectors together. The modes nearest Γ also stand for the longer waves that the mesh misses, so their shares, and those of the lowest frequencies, depend on the mesh.", "Tunnelling between branches is in the conductivity, and is left out of the shares of the heat and of the medians.", "The grains' walls are taken to scatter every phonon. The values by axis within one grain have the bulk crystal's tunnelling.", "Wavevectors q are in the reciprocal axes of the conventional cell.", "The values leave out spin–orbit coupling.", "The remaining notes are on the crystal's structure and ground state.", "In a wide-gap oxide of Ti, V, Nb, Ta, Mo or W, the gap in r²SCAN is typically 0 to 15% below the measured edge of absorption, by our tests."], "caution": "The crystal's structure or ground state is in some doubt; see the notes after the results.", "values": {"conductivity_W_per_m_K": 5.3, "conductivity_by_axis_W_per_m_K": {"a": 6.0, "b": 5.0, "c": 5.1}, "principal_conductivities_W_per_m_K": [4.8, 5.0, 6.0], "isotopically_pure_conductivity_W_per_m_K": 5.3, "conductivity_in_100_nm_grains_W_per_m_K": 3.4, "conductivity_by_axis_within_one_100_nm_grain_W_per_m_K": {"a": 3.9, "b": 3.3, "c": 3.3}, "frequency_below_which_heat_is_carried_in_100_nm_grains_cm-1": {"50%": 63, "90%": 278}, "percent_of_heat_by_the_lowest_three_branches_in_100_nm_grains": 57, "lattice_thermal_diffusivity_mm2_per_s": 2.1, "isochoric_heat_capacity_MJ_per_m3_K": 2.47, "heat_carriers": {"median_free_path_nm": 52, "median_speed_km_per_s": 2.6, "median_lifetime_ps": 19, "percent_of_heat_capacity_that_carries_half_the_heat": 0.54}, "frequency_below_which_heat_is_carried_cm-1": {"50%": 47, "90%": 216}, "percent_of_heat_by_frequency_cm-1": {"0 to 50": 52, "50 to 100": 28, "100 to 150": 4, "150 to 200": 5, "200 to 250": 4, "250 to 300": 3, "over 300": 5}, "percent_of_heat_by_branch": {"1": 26, "2": 32, "3": 15, "4": 2, "5": 3, "6": 2, "7 to 78": 20}, "modes_that_carry_the_most_heat": [{"branch": 1, "at": "q = (0, 0, 1/5)", "equivalent_wavevectors": 2, "frequency_cm-1": 23, "speed_km_per_s": 3.0, "lifetime_ps": 120, "percent_of_heat": 4.3}, {"branch": 2, "at": "q = (0, 1/5, 0)", "equivalent_wavevectors": 2, "frequency_cm-1": 26, "speed_km_per_s": 3.2, "lifetime_ps": 94, "percent_of_heat": 4.1}, {"branch": 2, "at": "q = (0, 0, 1/5)", "equivalent_wavevectors": 2, "frequency_cm-1": 26, "speed_km_per_s": 3.2, "lifetime_ps": 85, "percent_of_heat": 3.3}, {"branch": 2, "at": "q = (1/5, 0, 0)", "equivalent_wavevectors": 2, "frequency_cm-1": 26, "speed_km_per_s": 3.1, "lifetime_ps": 82, "percent_of_heat": 3.1}, {"branch": 1, "at": "q = (1/5, 0, 0)", "equivalent_wavevectors": 2, "frequency_cm-1": 23, "speed_km_per_s": 3.1, "lifetime_ps": 83, "percent_of_heat": 3.1}, {"branch": 2, "at": "q = (0, 1/5, 1/5)", "equivalent_wavevectors": 4, "frequency_cm-1": 34, "speed_km_per_s": 3.0, "lifetime_ps": 44, "percent_of_heat": 2.7}, {"branch": 2, "at": "q = (1/5, 1/5, −1/5)", "equivalent_wavevectors": 4, "frequency_cm-1": 35, "speed_km_per_s": 3.0, "lifetime_ps": 43, "percent_of_heat": 2.7}, {"branch": 3, "at": "q = (1/5, 0, 0)", "equivalent_wavevectors": 2, "frequency_cm-1": 47, "speed_km_per_s": 5.2, "lifetime_ps": 24, "percent_of_heat": 2.6}], "heat_capacity_weighted_anharmonic_linewidth_percent_of_frequency": 1.9, "cubic_forces_at_classical_thermal_displacements_percent_of_harmonic": 16, "four_phonon_percent_of_heat_carrying_phonons_scattering": 5, "tunnelling_percent_of_conductivity": 10}, "structure": {"cell": {"a": 8.895, "b": 8.407, "c": 9.479, "beta": 115.39}, "sites": [["Mg", "4e", 0, 0.2439, 0.25], ["Mg", "8f", 0.1576, 0.4708, 0.9941], ["Ta", "8f", 0.0821, 0.1421, 0.6271], ["O", "8f", 0.0358, 0.1002, 0.105], ["O", "8f", 0.0579, 0.3624, 0.582], ["O", "8f", 0.1488, 0.1423, 0.8548], ["O", "8f", 0.1966, 0.383, 0.3506]], "relaxed_in": "r²SCAN", "starting_structure": "a guess, made by putting other elements into another crystal's structure, and relaxing or resizing it with learned potentials"}, "ground_state": {"method": "r²SCAN", "program": "dft", "energy_above_hull_meV_per_atom": 57, "magnetic_order": "none"}, "notes_on_the_results": {"notes": ["The direction of the lowest principal value lies 1° from the normal to a and b.", "The conductivity would be 5% higher without four-phonon scattering, and 1% lower in the relaxation-time approximation.", "Our own correction for the longest sound waves, which phono3py's mesh samples poorly, gives 17% of the conductivity.", "Tunnelling isn't calculated again for the mean values without four-phonon scattering, with one isotope of each element and in grains, but is held at 0.52 W/(m K).", "By the fitted force constants, the lowest optical mode at Γ is 73 cm⁻¹, moving the atoms mostly along b, with 69% of its kinetic energy on Ta, 17% on O and 14% on Mg; and the lowest mode of the waves that double the cell, at q = (0, 0, 1/2), is 54 cm⁻¹, with 69% of its kinetic energy on Ta, 20% on O and 11% on Mg.", "A separate calculation of its harmonic spectrum, by frozen waves, found no imaginary mode at its own wavevectors.", "The remaining notes are on the crystal's structure and ground state.", "Learned potentials relaxed some other structures of this formula and put them higher, and DFT didn't calculate them, so one may still be lower."]}, "run_times": {"this_property": ["Drawing of randomly displaced supercells: 3 s on 4 vCPUs (AMD EPYC).", "r²SCAN single point, 70 runs: from 8 s (78 atoms, 4 k-points) to 32 s (130 atoms, 4 k-points) on 16 vCPUs (AMD EPYC), summing to 18 min.", "r²SCAN single point, 4 runs (130 atoms, 1 k-point): 22 to 26 s each on 4 vCPUs (AMD EPYC), summing to 1.7 min.", "r²SCAN DFPT permittivity and Born charges with their ground state (26 atoms, 32 k-points, further k-points of its own for the field's response): 16 s on 16 vCPUs (AMD EPYC).", "phono3py and FourPhonon, phonon Boltzmann transport with three-phonon scattering and randomly sampled four-phonon processes, after a fit of force constants to given forces (26 atoms, 250 three-phonon q-points): 10 min on 16 vCPUs (AMD EPYC).", "Together these used 7.8 vCPU-hours."]}}